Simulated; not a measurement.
{"property": "segregation of a dopant, solute or vacancy to a planar fault", "host": "Nb", "host_structure": "bcc", "fault": "top of the slip by 1/2[1 -1 1] on (1 1 0)", "guest": "Au on a site of Nb", "series": ["Guests on sites of Nb at the top of the slip by 1/2[1 -1 1] on (1 1 0) in bcc Nb"], "definition": "A segregation energy is that of the cell with the guest at a site, less that with it at the reference, 10.6 Å from the fault's middle. A negative one means that the fault binds the guest. The crystal has slipped by 0.50 of the vector, where its energy is highest, so a negative one lowers the barrier to slip.", "method": "r²SCAN, with plane waves and PAW, in a fixed periodic cell of 108 sites, in which the faults lie 21 Å apart and the guest 9.3 Å from its images. The learned potential PET-MAD, which knows no charge, relaxed 15 starts, with the guest or its neighbours pushed off each site. r²SCAN relaxed every atom, from each ideal site, keeping each start's symmetry, with each atomic plane's centre held sideways. The plane waves faded out smoothly about a cutoff of 420 eV, with Gaussian smearing of 0.2 eV, and energies are taken to zero width. It was relaxed on 4×3×1 k-points, and its energy is on 7×6×2 (generalised). The DFT code's search for lower electronic states ran on each final structure, on the coarser mesh, and included magnetic ones. PBEsol and RPBE repeated the main sites as single points on r²SCAN's structures, at 330 and 330 eV. The structures were scaled by 0.991 for PBEsol and 1.008 for RPBE, which brings the pure host to that functional's own volume. There is no spin–orbit coupling, and no vibration or temperature. Neighbours are listed out to 3.49 Å, or to 1.22 times the nearest one's distance if that is more.", "known_errors": "These segregation energies haven't been checked against measurements. Wider or longer cells, or denser k-meshes, moved the energies of ten substitutional solutes in nonmagnetic elemental metals by 0.005 eV (5%) on average, and at most by 0.02. Larger cells weren't tried in compounds. A search with three times the starts and no symmetry changed one of 13 cases drawn at random, none of them an interstitial, by over 0.01 eV. That was Ni in TiN, by 0.06, which can leave its site in several directions. A metal's expansion is an estimate, corrected by the finer mesh's stress and a guessed stiffness, and can differ by 0.05 Å from its relaxed structure's.", "segregation_energy_on_the_site_nearest_the_fault's_middle_eV": {"r2SCAN": 0.212, "PBEsol": 0.208, "RPBE": 0.17}, "agreement": "The methods agree on the sign. They span 0.042, or 21% of their mean size.", "lowest_site_near_the_fault": {"height_ang": -5.91, "segregation_energy_eV": {"r2SCAN": 0.072, "PBEsol": 0.078, "RPBE": 0.069}}, "sites": [{"height_ang": -1.25, "segregation_energy_eV": {"r2SCAN": 0.212, "PBEsol": 0.208, "RPBE": 0.17}, "r2SCAN": {"without_the_guest": {"neighbours_ang": "4 Nb at 2.861, 2 Nb at 2.868, 2 Nb at 2.882, 2 Nb at 3.304, 2 Nb at 3.310", "bader_charge_e": -0.02}, "neighbours_ang": "2 Nb at 2.816, 1 Nb at 2.861, 1 Nb at 2.871, 2 Nb at 2.921, 2 Nb at 2.928, 2 Nb at 3.227, 1 Nb at 3.240, 1 Nb at 3.246", "move_off_the_site_ang": 0.15, "bader_charge_e": -1.6, "segregation_on_the_coarser_mesh_eV": 0.203}}, {"height_ang": -3.6, "segregation_energy_eV": {"r2SCAN": 0.227, "PBEsol": 0.225, "RPBE": 0.201}, "r2SCAN": {"without_the_guest": {"neighbours_ang": "2 Nb at 2.846, 4 Nb at 2.861, 2 Nb at 2.868, 2 Nb at 3.291, 2 Nb at 3.304, 2 Nb at 3.310", "bader_charge_e": 0.02}, "neighbours_ang": "2 Nb at 2.888, 2 Nb at 2.894, 2 Nb at 2.901, 2 Nb at 2.920, 1 Nb at 3.266, 1 Nb at 3.271, 2 Nb at 3.286, 2 Nb at 3.292", "move_off_the_site_ang": 0.01, "bader_charge_e": -1.62, "segregation_on_the_coarser_mesh_eV": 0.221}}, {"height_ang": -5.91, "segregation_energy_eV": {"r2SCAN": 0.072, "PBEsol": 0.078, "RPBE": 0.069}, "r2SCAN": {"without_the_guest": {"neighbours_ang": "2 Nb at 2.846, 6 Nb at 2.862, 2 Nb at 3.291, 4 Nb at 3.305", "bader_charge_e": 0.01}, "neighbours_ang": "2 Nb at 2.893, 4 Nb at 2.899, 2 Nb at 2.903, 3 Nb at 3.282, 1 Nb at 3.287, 2 Nb at 3.296", "move_off_the_site_ang": 0.02, "bader_charge_e": -1.64, "segregation_on_the_coarser_mesh_eV": 0.061}}, {"height_ang": -8.25, "segregation_energy_eV": {"r2SCAN": 0.001}, "r2SCAN": {"without_the_guest": {"neighbours_ang": "8 Nb at 2.862, 6 Nb at 3.305", "bader_charge_e": 0.0}, "neighbours_ang": "8 Nb at 2.904, 6 Nb at 3.289", "move_off_the_site_ang": 0.0, "bader_charge_e": -1.64, "segregation_on_the_coarser_mesh_eV": 0.002}}, {"height_ang": -10.59, "role": "the reference", "stands_at_eV": 0.0, "r2SCAN": {"without_the_guest": {"neighbours_ang": "8 Nb at 2.861, 6 Nb at 3.304", "bader_charge_e": 0.0}, "neighbours_ang": "6 Nb at 2.901, 2 Nb at 2.905, 6 Nb at 3.288", "move_off_the_site_ang": 0.0, "bader_charge_e": -1.64}}], "change_in_the_fault's_energy_for_each_percent_of_those_sites_mJ_per_m2": {"about": "It's an estimate for dilute guests spread at random, with no segregation. One part sums the energies on the 6 atomic planes of Nb nearest the fault, and is uncertain by about 0.6, from the reference alone. The other is from the fault's own stress, as each per cent changes the lattice by −0.037%, taken as alike along all axes.", "r2SCAN": 20.5, "its_parts": {"from_the_sites": 21.2, "from_the_lattice": -0.7}}, "relaxation_volume_at_the_reference_from_the_cell's_pressure_r2SCAN_ang3": -2.0, "clean_fault_r2SCAN": {"energy_mJ_per_m2": 670, "expansion_along_the_normal_ang": 0.15, "volume_for_each_site_ang3": 18.16}, "perfect_crystal_r2SCAN": {"space_group": "Im-3m (229)", "unstrained_cell_to_which_the_indices_refer": {"a_ang": 3.304, "b_ang": 3.304, "c_ang": 3.304, "alpha": 90.0, "beta": 90.0, "gamma": 90.0}, "bulk_modulus_at_fixed_shape_and_sites_GPa": 174}, "structures_r2SCAN": {"about": "The atoms are those nearest the guest, in Å from it, with z along the fault's normal.", "cell_ang": [[7.629, -5.395, 0.0], [1.907, 10.79, 0.0], [-1.431, 0.0, 21.181]], "at_a_height_of_-1.25_ang": ["Au 0.000 0.000 0.000", "Nb -1.001 -1.351 -2.258", "Nb 0.996 1.361 -2.256", "Nb 0.928 -2.700 0.171", "Nb -0.928 2.711 0.180", "Nb -2.918 0.044 0.119", "Nb 2.919 -0.045 0.114", "Nb 1.396 0.038 2.571", "Nb -1.399 -0.019 2.573", "Nb -1.915 1.362 -2.210", "Nb 1.921 -1.358 -2.210", "Nb -1.900 -2.620 0.150", "Nb 1.895 2.632 0.154", "Nb -0.478 -2.746 2.683", "Nb 0.472 2.752 2.688", "Nb 2.371 -2.683 2.633", "Nb -2.382 2.697 2.637", "Nb 0.001 0.002 -4.526", "Nb -0.010 -4.027 -2.165", "Nb 0.001 4.041 -2.167", "Nb 3.830 1.345 -2.194", "Nb -3.842 -1.335 -2.191", "Nb -3.812 2.699 0.145", "Nb -4.258 -0.007 2.646", "Nb -3.327 -2.716 2.650", "Nb 3.332 2.725 2.652", "Nb 0.475 -1.327 4.966", "Nb -0.488 1.340 4.968"], "at_the_reference": ["Au 0.000 0.000 0.000", "Nb 0.968 1.366 -2.367", "Nb -0.968 -1.366 2.367", "Nb -0.963 2.738 0.000", "Nb 0.963 -2.738 0.000", "Nb 0.972 1.367 2.370", "Nb -0.972 -1.367 -2.370", "Nb 2.905 0.002 0.000", "Nb -2.905 -0.002 0.000", "Nb -1.898 1.344 2.321", "Nb 1.898 -1.344 -2.321", "Nb -1.899 1.344 -2.324", "Nb 1.899 -1.344 2.324", "Nb 1.901 2.685 -0.001", "Nb -1.901 -2.685 0.001", "Nb -0.002 4.039 -2.334", "Nb 0.002 -4.039 2.334", "Nb -0.003 4.041 2.331", "Nb 3.812 1.344 2.331", "Nb -3.812 -1.344 -2.331", "Nb 0.003 -4.041 -2.331", "Nb 3.813 1.344 -2.332", "Nb -3.813 -1.344 2.332", "Nb 0.001 0.000 -4.668", "Nb -0.001 0.000 4.668", "Nb 3.815 -2.697 0.000"]}, "run_times": ["r²SCAN relaxation of the perfect crystal, in the DFT code (1 atoms): 10 s on 8 vCPUs (AMD EPYC).", "r²SCAN single points of the perfect crystal, in the DFT code (9 atoms): 92 s on 8 vCPUs (AMD EPYC).", "r²SCAN relaxations and single points along a slip, in the DFT code (9 atoms): 544 s on 16 vCPUs (AMD EPYC).", "a search of a guest's sites and forms on the learned potential PET-MAD (108 atoms): 30 s on 16 vCPUs (Intel Xeon).", "r²SCAN runs of the wide cell without a guest, in the DFT code, 2 runs (108 atoms): 206 to 439 s each on 16 vCPUs (AMD EPYC).", "r²SCAN relaxation and single point of a guest at one site, in the DFT code, 5 runs (108 atoms): 1,805 to 4,029 s each on 16 vCPUs (AMD EPYC 9755, Intel Xeon, Intel Xeon 6975P-C).", "PBEsol search for the perfect crystal's volume, in the DFT code (1 atoms): 4 s on 8 vCPUs (AMD EPYC).", "PBEsol single points on r²SCAN's structures, in the DFT code, 4 runs (108 atoms): 489 to 1,695 s each on 16 vCPUs (AMD EPYC, Intel Xeon, Intel Xeon 6975P-C).", "RPBE search for the perfect crystal's volume, in the DFT code (1 atoms): 4 s on 8 vCPUs (AMD EPYC).", "RPBE single points on r²SCAN's structures, in the DFT code, 4 runs (108 atoms): 574 to 2,419 s each on 16 vCPUs (AMD EPYC, Intel Xeon)."]}